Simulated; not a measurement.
{"formula": "Ta6MnIn", "space_group": "Pm-3", "property": "orbital make-up of the electronic states", "method": {"name": "r²SCAN, with Löwdin's projections of the states", "program": "our DFT code", "known_error": "In our tests on 61 crystals, our DFT code and VASP agreed within 0.05 eV on a centre and 1 point on a share nine times in ten, but another choice of orbitals often changes a share by 10 to 60% of itself, and typically moves a centre by 0.1 eV, or by 0.3 for an early metal's d and 0.7 for a metal's p."}, "notes": ["Our DFT code projects the states on free atoms' orbitals, made orthogonal by Löwdin's method, and our own script averages over energy, so counts and shares are approximate.", "A shell's centre is the mean energy of the middle 80% of its filled states, over all its element's atoms, and its marks are the means around their 10% and 90% points. Its count includes its share of the bonds, so a formally empty shell has one too.", "Energies are from the Fermi level, and states are counted down to −12 eV, or −17 for Ta 5d, In 5s and In 5p. A shell may have gaps between its marks, so its centre is a mean and needn't be a level. Weight in a distant band can pull a mark far out, and the centre too.", "Densities of states are of both spins, and are converged to about 5%, except beside narrow peaks and in dips. Those at the Fermi level are averaged over about 0.1 eV, so beside a steep edge they take in its tail.", "The rest of the states lies in shells that aren't named, such as most elements' outer s, or in no orbital, as between the atoms. Most metals' empty p shells aren't projected on, so their neighbours' counts and shares take in part of that weight.", "These states are calculated without spin–orbit coupling, which would split In 5p and Ta 5d.", "The remaining notes are on the crystal's structure and ground state.", "r²SCAN can give a metal moments that are too large, or that the real one lacks, and can choose the wrong order."], "values": {"filled_shells": {"Ta 5d": {"electrons_per_atom": 4.1, "centre_eV": -2.08, "lower_mark_eV": -4.3, "upper_mark_eV": -0.5}, "Mn 3d": {"electrons_per_atom": 5.5, "centre_eV": -2.7, "lower_mark_eV": -3.8, "upper_mark_eV": -1.0}, "In 5s": {"electrons_per_atom": 1.0, "centre_eV": -7.16, "lower_mark_eV": -8.5, "upper_mark_eV": -3.5}, "In 5p": {"electrons_per_atom": 2.5, "centre_eV": -3.34, "lower_mark_eV": -5.8, "upper_mark_eV": -1.1}}, "states_at_the_fermi_level_per_eV_per_atom": 0.62, "mean_states_per_eV_per_atom_in_ranges_from_the_fermi_level": {"−1.5 to 0 eV": 0.93, "−0.3 to 0 eV": 0.62, "0 to 0.3 eV": 0.77, "0 to 1.5 eV": 0.72}, "shares_at_the_fermi_level_percent": {"Ta 5d": 79, "Mn 3d": 6, "In 5p": 3, "the rest": 12}, "states_at_the_fermi_level_per_eV_per_atom_of_its_element": {"Ta 5d": 0.65, "Mn 3d": 0.31, "In 5s": 0.023, "In 5p": 0.12}}, "structure": {"cell": {"a": 5.223}, "sites": [["Ta", "6f", 0.2445, 0, 0.5], ["Mn", "1a", 0, 0, 0], ["In", "1b", 0.5, 0.5, 0.5]], "relaxed_in": "r²SCAN", "starting_structure": "a guess, made by putting other elements into a known structure and scaling its cell"}, "ground_state": {"method": "r²SCAN", "program": "our DFT code", "energy_above_hull_meV_per_atom": 67, "magnetic_order": "ferrimagnetic"}, "notes_on_the_results": {"notes": ["Within 1.5 eV of the Fermi level the density of states, per eV and atom and averaged over about 0.1 eV, is highest (1.37) at the lower end of that range. Within 1.5 eV of the Fermi level it is lowest (0.37) at +1.15 eV."]}, "run_times": {"this_property": ["Our DFT code, r²SCAN single point with density of states (8 atoms, 7×7×7 k-mesh, 13×13×13 k-mesh for the density of states, spin-polarised): 25 s on 16 vCPUs (AMD EPYC)."]}}